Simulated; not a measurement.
{"series": "Single impacts of Ar on chlorinated monoclinic HfO₂(-111), with 2.3 terminal Cl and 6.9 bridging Cl per nm², along the normal, aimed at point 2 of an evenly scattered sequence", "what_changes": "the impact's energy", "about": "These values are gathered from the members' own records, and the series may have further members that aren't given here. A pair of members is compared in the methods that have both. The methods disagree on it if two put it in opposite orders, each by more than any stated margin, and it's otherwise too close to tell if one is within that margin. Signs are counted likewise. A percentage is null where the mean size is within the margin. Agreement between methods doesn't show that they're right.", "quantities": [{"quantity": "the share of its energy that the projectile takes away, in %", "methods_and_checks": ["Each value is from one trajectory of a neutral atom into a slab at rest, by Born–Oppenheimer dynamics in VASP in the functional that is named. It hasn't been checked against measurements. The periodic cells are small, which can change what leaves and the damage. Such cells were tested against much larger ones with Ar, on a learned potential. Where either cell lost an atom off its top, both lost as many in about 70%. The counts of broken bonds differed by 28% of their mean. Bonds are judged by distance."], "members": [{"member": "25 eV", "note": "In r²SCAN: The Ar is reflected, and keeps 1.69 eV (6.8% of its energy). Nothing else leaves within 418 fs. No bond is left broken or new.", "r²SCAN": 6.8}, {"member": "50 eV", "note": "In r²SCAN: The Ar is reflected, and keeps 3.01 eV (6.0% of its energy). Nothing else leaves within 385 fs. Once relaxed, atoms of the slab that have moved by over 1 Å: 1 Hf and 3 Cl (the deepest began level with the host's top). The furthest move is 2.13 Å. Bonds between its remaining atoms that are broken: 2 Hf–O and 2 Hf–Cl. New ones: 3 Hf–Cl and 1 Hf–O (2.74 to 3.44 Å).", "r²SCAN": 6.0}]}, {"quantity": "the projectile's greatest depth beneath the host's highest atom, in Å", "methods_and_checks": ["Each value is from one trajectory of a neutral atom into a slab at rest, by Born–Oppenheimer dynamics in VASP in the functional that is named. It hasn't been checked against measurements."], "members": [{"member": "25 eV", "r²SCAN": -1.68}, {"member": "50 eV", "r²SCAN": -0.88}]}, {"quantity": "the greatest kinetic energy of any of the slab's atoms, in eV", "methods_and_checks": ["Each value is from one trajectory of a neutral atom into a slab at rest, by Born–Oppenheimer dynamics in VASP in the functional that is named. It hasn't been checked against measurements."], "members": [{"member": "25 eV", "r²SCAN": 15.49}, {"member": "50 eV", "r²SCAN": 32.55}]}, {"quantity": "the potential energy at the step with the greatest force on the projectile, in eV", "methods_and_checks": ["Single points in VASP on structures from one r²SCAN trajectory for each member, counted from the slab at rest and the projectile far away. All the methods share those structures, and what an impact leaves is partly chance, so their agreement doesn't make a jump between members a trend. No such energy has been checked against a measurement."], "members": [{"member": "25 eV", "r²SCAN": 11.61, "r²SCAN+rVV10": 11.43, "PBEsol": 10.84, "RPBE": 11.93}, {"member": "50 eV", "r²SCAN": 22.08, "r²SCAN+rVV10": 21.88, "PBEsol": 20.98, "RPBE": 22.39}], "agreement": {"margin": 0.2, "all methods": {"on_each_member's_sign": {"agree": 2, "disagree": 0}, "on_each_pair's_order": {"agree": 1, "disagree": 0}}, "r²SCAN+rVV10 against r²SCAN": {"on_each_member's_sign": {"agree": 2, "disagree": 0}, "on_each_pair's_order": {"agree": 1, "disagree": 0}, "mean_difference": -0.19, "mean_absolute_difference_as_percent_of_the_mean_size": 1.1, "mean_absolute_difference_in_changes_between_members_as_percent_of_their_mean_size": 0.2}, "PBEsol against r²SCAN": {"on_each_member's_sign": {"agree": 2, "disagree": 0}, "on_each_pair's_order": {"agree": 1, "disagree": 0}, "mean_difference": -0.935, "mean_absolute_difference_as_percent_of_the_mean_size": 5.6, "mean_absolute_difference_in_changes_between_members_as_percent_of_their_mean_size": 3.2}, "RPBE against r²SCAN": {"on_each_member's_sign": {"agree": 2, "disagree": 0}, "on_each_pair's_order": {"agree": 1, "disagree": 0}, "mean_difference": 0.315, "mean_absolute_difference_as_percent_of_the_mean_size": 1.9, "mean_absolute_difference_in_changes_between_members_as_percent_of_their_mean_size": 0.1}}}]}